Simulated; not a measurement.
{"property": "nucleation of a metal on a surface: a small cluster, flat against heaped", "metal": "W", "atoms": 3, "substrate": "hydroxylated α-Al₂O₃(0001), with 15.3 bridging OH per nm²", "series": ["W clusters on hydroxylated α-Al₂O₃(0001), with 15.3 bridging OH per nm², by the number of atoms", "Clusters of 3 atoms on hydroxylated α-Al₂O₃(0001), with 15.3 bridging OH per nm², by the metal", "Clusters of 3 W atoms, by the substrate"], "slab": "The slab was cut from the bulk crystal, with 4 Al–O₃–Al layers, of which the lowest is held. Each outer Al was replaced by three H. Its back is bare and relaxed. Its cell has 154 atoms.", "method": "Plane-wave PAW DFT, with a dipole correction, a 2×2 k-mesh and 0.03 eV of Gaussian smearing, from which the energies are extrapolated to none. r²SCAN+rVV10 (cutoff 570 eV) chose the structures. PBEsol (510 eV) and rev-vdW-DF2 (510 eV) relaxed those again wherever they give a value, with no wider search. All are on r²SCAN+rVV10's lattice. In the DFT code each final energy had a search for lower electronic states with collinear spins, which doesn't try every magnetic order. There is no spin–orbit, zero-point or thermal term, and no vibrations were calculated. The free atom is in each method's lowest state, which needn't be the real atom's.", "search": "The learned potentials PET-MAD-S v1.6.0 and PET-OMat-S v1.0.0 (with D3) and a third one relaxed 390 random, grown and altered starts, and any that split or came within 4.3 Å of its periodic image was dropped. r²SCAN+rVV10 at 450 eV on a 1×1 k-mesh shifted off Γ began to relax 17 of their low structures, and went on with 9, of which 4 had the full settings. A potential also chose some of the relaxations' steps, but every structure here ends on DFT's own forces (at most 0.06 eV/Å, or 0.08 in the other relaxed methods).", "definitions": "A cluster is heaped if an atom sits on top of others, or stands over 1.2 Å above one and clearly further from the slab, so an upright one counts. Any other is called flat, and can be tilted, puckered or even three-dimensional. Either may be a saddle. One under which a bond of the slab has parted counts apart, as reacted. Reactions, alloying and defects weren't searched for. But for their difference, the energies are of the lower of flat and heaped, and a positive binding is a gain.", "known_errors": "This method missed our own marks against measurements. In r²SCAN+rVV10, dimers' binding on metals had a median error of 47% (0.09 eV; always guessing the measured median gives 34%), too strong in 6 of 14, with the right sign in 10 of 11 changes over 0.1 eV. Lone atoms' binding, nearly all on metals, had a median error of 26% (0.53 eV; always guessing the measured median gives 15%), too strong in 21 of 26, with the right sign in 48 of 62 changes over 0.1 eV. Whether the flat cluster of six is the lower gave the observed wetting in 50 of 59 pairs, and wrongly said 'wets' in 9 and 'does not wet' in 0, while guessing that metals alone are wetted gets 50. No nitride, silica or passivated face was among these. A search of twice the effort from another seed, on 25 random pairs of this sort, ended over 0.1 eV lower for 8 of 129 structures and as much higher for 1 (by at most 1.2 eV, or 11% of that one's binding against free atoms). It found 6 forms that the first hadn't, and missed 3. With a denser mesh (and a metal one layer thicker) or a wider sheet, the binding per atom of 12 clusters of four against free atoms moved by at most 0.09 eV (2%). Heaped less flat moved by at most 0.11 eV (10% of its mean size), but for one case whose new search missed the lowest heap, by 2.0 eV.", "doubts": ["Some of these results are doubtful; see the notes after them."], "note": "Its flat form's atoms differ in height by 1.1 Å, so that form isn't a level layer.", "energies_eV": {"heaped less flat, for the whole cluster (positive if flat is lower)": {"r²SCAN+rVV10": 0.07, "PBEsol": -0.05, "rev-vdW-DF2": -0.11}, "binding per atom, against lone adatoms": {"r²SCAN+rVV10": 2.65, "PBEsol": 3.32, "rev-vdW-DF2": 3.05}, "binding of the last atom, against a lone adatom": {"r²SCAN+rVV10": 4.24, "PBEsol": 5.25, "rev-vdW-DF2": 4.93}, "energy per atom over the bulk metal": {"r²SCAN+rVV10": 4.79, "PBEsol": 4.71, "rev-vdW-DF2": 4.42}, "binding per atom, against free atoms": {"r²SCAN+rVV10": 3.56, "PBEsol": 4.44, "rev-vdW-DF2": 4.31}}, "agreement_on_the_sign": {"heaped less flat, for the whole cluster (positive if flat is lower)": "the methods disagree", "binding per atom, against lone adatoms": "all 3 methods agree"}, "reacted_over_the_lowest_intact_in_r²SCAN+rVV10_eV": -1.92, "structures_in_r²SCAN+rVV10": {"surface_cell_ang": [[12.58, 0.0], [-6.29, 10.89]], "flat": {"shape": "planar", "raised_atoms": 0, "distances_between_neighbours_ang": [2.28, 2.28, 2.29], "each_atom's_nearest_in_the_slab_ang": ["O 2.22", "O 2.16", "H 2.53"], "heights_over_the_clean_slab's_highest_atom_but_H_ang": [2.23, 2.06, 3.15], "largest_move_of_a_slab_atom_but_H_ang": 0.1, "bader_charge_e": 0.14, "atoms'_Hirshfeld_moments_muB": [-0.8, -0.6, -0.2], "moment_of_the_cell_muB": -2.0, "highest_filled_and_lowest_empty_level_on_the_mesh_from_the_vacuum_eV": [-3.71, -2.84], "binding_within_the_cluster_lifted_off_and_frozen_eV": 8.16, "binding_of_that_frozen_cluster_to_the_slab_eV": 2.52, "distance_to_its_periodic_image_ang": 10.5, "atoms_from_its_middle_ang": ["W 0.75 1.05 -0.25", "W 0.37 -1.20 -0.42", "W -1.13 0.15 0.67"], "nearest_slab_atoms_ang": ["O -0.09 -1.15 -2.53", "O 0.76 1.49 -2.43", "H -1.65 1.08 -1.62", "H -0.97 -0.72 -2.62", "H 1.49 2.13 -2.54", "H 2.74 -0.40 -1.62", "H -0.81 -3.43 -1.61", "H -0.82 3.21 -1.61", "O 1.55 -3.16 -2.48", "H -2.62 -1.37 -1.64", "H 2.32 -2.57 -2.48", "O 2.63 -0.56 -2.57", "Al 1.13 -0.06 -3.44"]}, "heaped": {"shape": "planar", "raised_atoms": 2, "distances_between_neighbours_ang": [2.25, 2.25, 2.36], "each_atom's_nearest_in_the_slab_ang": ["O 2.15, O 2.33", "H 2.95, H 3.20", "H 3.39"], "heights_over_the_clean_slab's_highest_atom_but_H_ang": [1.83, 3.42, 3.73], "largest_move_of_a_slab_atom_but_H_ang": 0.18, "bader_charge_e": 0.07, "atoms'_Hirshfeld_moments_muB": [-0.5, 0.1, 0.3], "moment_of_the_cell_muB": 0.0, "highest_filled_and_lowest_empty_level_on_the_mesh_from_the_vacuum_eV": [-3.59, -2.74], "binding_within_the_cluster_lifted_off_and_frozen_eV": 8.12, "binding_of_that_frozen_cluster_to_the_slab_eV": 2.49, "distance_to_its_periodic_image_ang": 10.6, "atoms_from_its_middle_ang": ["W -0.54 0.40 -1.16", "W 1.21 0.40 0.42", "W -0.67 -0.80 0.74"], "nearest_slab_atoms_ang": ["O -0.06 -0.47 -3.08", "O -1.64 1.49 -2.90", "H 0.79 0.02 -3.23", "H -2.50 -0.81 -2.12", "H 1.09 2.34 -2.12", "H -2.45 1.98 -2.71", "H 2.62 -0.14 -2.11", "O 0.92 2.15 -3.05", "O -2.67 -0.91 -3.07", "Al -1.55 0.00 -4.29"]}, "reacted": {"shape": "planar", "distances_between_neighbours_ang": [2.22, 2.33, 2.38], "each_atom's_nearest_in_the_slab_ang": ["O 2.23, H 2.48", "H 2.01", "H 1.87, O 1.95"], "heights_over_the_clean_slab's_highest_atom_but_H_ang": [2.18, 3.37, 1.73], "slab_bonds_parted": {"H–O": 1}, "largest_move_of_a_slab_atom_but_H_ang": 0.13, "bader_charge_e": 1.18, "atoms'_Hirshfeld_moments_muB": [-0.6, 0.7, -0.1], "moment_of_the_cell_muB": 0.0, "highest_filled_and_lowest_empty_level_on_the_mesh_from_the_vacuum_eV": [-3.82, -2.78], "distance_to_its_periodic_image_ang": 10.4, "atoms_from_its_middle_ang": ["W -0.58 1.16 -0.25", "W -0.53 -0.71 0.94", "W 1.11 -0.45 -0.70"], "nearest_slab_atoms_ang": ["H 1.41 -1.23 0.98", "O 0.57 -0.60 -2.56", "O -1.31 1.40 -2.34", "H 1.58 1.72 -1.57", "H -0.61 2.07 -2.56", "O 3.05 -0.20 -2.35", "H -1.78 -1.40 -1.57", "H 0.21 -2.67 -2.35", "O 1.45 1.88 -2.53", "Al 1.70 0.38 -3.70", "O 2.37 -2.81 -2.42", "H 3.77 0.45 -2.26", "H 2.78 -3.12 -1.60", "H -2.86 3.22 -1.55", "Al -0.97 -0.17 -3.37"]}}, "lone_adatom": {"binding_against_the_free_atom_eV": {"r²SCAN+rVV10": 0.91, "PBEsol": 1.12, "rev-vdW-DF2": 1.26}, "in_r²SCAN+rVV10": {"each_atom's_nearest_in_the_slab_ang": ["O 2.07"], "heights_over_the_clean_slab's_highest_atom_but_H_ang": [2.12], "largest_move_of_a_slab_atom_but_H_ang": 0.12, "bader_charge_e": 0.04, "atoms'_Hirshfeld_moments_muB": [3.8], "moment_of_the_cell_muB": 4.0, "highest_filled_and_lowest_empty_level_on_the_mesh_from_the_vacuum_eV": [-3.7, -2.27]}}, "free_atom's_unpaired_electrons": {"r²SCAN+rVV10": 6.0, "PBEsol": 6.0, "rev-vdW-DF2": 6.0, "HSE06+D3(BJ)": 6.0}, "bulk_metal_cohesive_energy_eV": {"r²SCAN+rVV10": 8.35, "PBEsol": 9.14, "rev-vdW-DF2": 8.73}, "clean_slab_in_r²SCAN+rVV10": {"band_edges_from_the_vacuum_on_a_3x3_mesh_through_Gamma_eV": [-5.57, -0.57]}, "other_runs": "Those of the lone adatom, the clean slab and the other references are in this pair's record of two atoms, and each smaller cluster's in its own.", "notes_on_the_results": {"doubts": ["Under the heaped cluster of 2, a slab atom over 4.5 Å away moved by 1.3 Å, so its energy may include a change of the surface itself.", "The lone adatom is only metastable. A separate search found one that stretches or opens a bond of the surface, and is more strongly bound by 4.62 eV in r²SCAN+rVV10 (84% of its binding), 1.93 eV in rev-vdW-DF2 (60% of its binding) and 2.02 eV in PBEsol (64% of its binding).", "With 2 and 3 W a reacted structure lies lower in r²SCAN+rVV10, so the intact ones that the energies use are only metastable."]}, "run_times": ["relaxations with a learned potential, and not DFT, 3 runs (157 atoms): 1 to 22 s each on one shared H100.", "search for a cluster's structures on the learned potential PET-MAD-S v1.6.0 (157 atoms): 1,556 s on 8 vCPUs (AMD EPYC).", "search for a cluster's structures on the learned potential PET-OMat-S v1.0.0 (157 atoms): 2,649 s on 8 vCPUs (AMD EPYC).", "r²SCAN+rVV10 points of a first look at a cluster, in the DFT code, 4 runs (157 atoms): 409 to 774 s each on 8 vCPUs (AMD EPYC).", "r²SCAN+rVV10 points of a first look at a cluster (first steps chosen on PET-OMat-S v1.0.0, corrected to them), in the DFT code, 6 runs (157 atoms): 320 to 669 s each on 8 vCPUs (AMD EPYC).", "r²SCAN+rVV10 points of a first look at a cluster (first steps chosen on PET-MAD-S v1.6.0, corrected to them), in the DFT code, 7 runs (157 atoms): 369 to 679 s each on 8 vCPUs (AMD EPYC).", "r²SCAN+rVV10 points that relax a cluster, in the DFT code, 4 runs (157 atoms): 211 to 785 s each on 8 vCPUs (AMD EPYC).", "r²SCAN+rVV10 points that relax a cluster (first steps chosen on PET-MAD-S v1.6.0, corrected to them), in the DFT code, 3 runs (157 atoms): 242 to 689 s each on 8 vCPUs (AMD EPYC).", "r²SCAN+rVV10 points that relax a cluster (first steps chosen on PET-OMat-S v1.0.0, corrected to them), in the DFT code, 2 runs (157 atoms): 1,143 to 2,055 s each on 8 vCPUs (AMD EPYC).", "r²SCAN+rVV10 points that relax a cluster, with the search for lower states (first steps chosen on PET-MAD-S v1.6.0, corrected to them), in the DFT code, 2 runs (157 atoms): 795 to 1,791 s each on 16 vCPUs (AMD EPYC).", "r²SCAN+rVV10 points that relax a cluster, with the search for lower states, in the DFT code, 2 runs (157 atoms): 833 to 1,710 s each on 16 vCPUs (AMD EPYC, Intel Xeon).", "PBEsol points that relax a cluster, with the search for lower states (first steps chosen on PET-MAD-S v1.6.0, corrected to them), in the DFT code (157 atoms): 588 s on 16 vCPUs (Intel Xeon).", "rev-vdW-DF2 points that relax a cluster, with the search for lower states (first steps chosen on PET-MAD-S v1.6.0, corrected to them), in the DFT code (157 atoms): 477 s on 16 vCPUs (AMD EPYC).", "r²SCAN+rVV10 single points of a cluster lifted off its slab, with the search for lower states, in the DFT code, 2 runs (3 atoms): 167 to 216 s each on 8 vCPUs (AMD EPYC).", "PBEsol points that relax a cluster, with the search for lower states, in the DFT code (157 atoms): 643 s on 16 vCPUs (AMD EPYC).", "rev-vdW-DF2 points that relax a cluster, with the search for lower states, in the DFT code (157 atoms): 748 s on 16 vCPUs (AMD EPYC)."]}